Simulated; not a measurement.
{"material": "I4₁md TaP(001) on P-1 HfZrO₄(001) [baddeleyite (001)]", "family": "metals on semiconductors and insulators", "design": {"substrate": "HfZrO4", "film": "TaP", "fit": 1}, "method": "One abrupt interface between two stoichiometric slabs in vacuum, at 0 K, with the film strained to the substrate. The bulk runs that line the slabs up are on that build too, but HSE06's edges are from an earlier one, and keep the places that they have there against the middle of r²SCAN+rVV10's gap. Indices are on the axes of each space group's standard setting. Each crystal was relaxed beforehand in r²SCAN+rVV10 in VASP. The learned potential PET-MAD ranked its faces and endings, and with D3 chose the arrangement, and but for magnetic metals and some other magnets set the film's thinning and inner displacements and each slab's far face, which DFT holds as they are. On earlier builds of our DFT code (PAW, 480 eV, dipole correction), r²SCAN+rVV10 first relaxed up to 6 Å on each side of the interface, and the same atoms of each slab alone, for up to three pairs of endings. The reported pair is the one that then had the highest work of separation less the cost of its two cuts, which is the potential's less what the bare slabs gain in DFT. The (001) of TaP is cut with its metal outermost. Wherever its bare slab's outer plane isn't yet wholly of P, the method starts that slab again with its outer bilayer slid and turned over, so that each Ta lies over an atom of P in the next bilayer, and each P over one of Ta. The film is then joined to the substrate again. PET-MAD, with D3, tries 48 placings of the two relaxed slabs as rigid bodies, and r²SCAN+rVV10 relaxes the best. That cell ends 0.67 J/m² above the first, so the first is reported. In the reported joined cell, TaP's outer plane is still wholly of Ta. The other bare slab is the search's own, and may not be its lowest. Band edges are those of the unstrained bulk crystals in HSE06, plus any spin–orbit shift, lined up by the atoms' potentials in each slab's middle, and followed to the interface along any field there. The spin–orbit shifts of HfZrO₄ are from r²SCAN in VASP. For HfZrO₄, VASP's first run ended with a residual of over 0.02 in its density, so the shifts are a second's, which left the kinetic energy's density unmixed.", "check_against_measurements": {"summary": "The barriers were compared with published measurements on 249 pairs, whatever face was measured and with a pair's two barriers related by its measured gap, and were 0.45 eV off for electrons and 0.53 for holes (root mean square), with the largest misses on wide gaps. Their differences between two substrates under one metal beat predicting none, though for electrons only narrowly without the gaps of over 5 eV, but those between two metals on one substrate didn't: they were 0.44 eV off against 0.38, though 70% of those measured at 0.2 eV or more had the right sign. The works were compared with those of 62 pairs, mostly from liquid drops on ceramics or glass and then raised by 28% (the median by which the solid metals' calculated surface energies exceed their liquids' measured surface tensions), and were 0.76 J/m² too high on average, most of all on nitrides, SiC and diamond, and their differences were worse than predicting none (1.04 against 0.54 J/m²). The dipole is unchecked. Where two metals' barriers were calculated to differ by 0.65 eV or more, the measured difference was typically a third of that, so a ranking of metals is the calculation's, and may not hold in real contacts. The 25 electron barriers that were calculated at 0.6 eV or less, with 1.5 eV or more for holes, were 0.5 eV too low on average. About a fifth of the library was added after this comparison: most of its magnets, ordered alloys and semimetals, every crystal of over 24 atoms, and those with Pr, Nd or a noble gas. Eleven electron barriers with those metals, seven of them Cr's, were then 0.77 eV off, or 0.43 without Cr on BN, which was 2.2 eV too low. Three more were stopped unfinished.", "properties": {"electron barrier": {"bar": "missed, with an error in a change of substrate of 0.63 eV, against a bar of 0.40 and 1.31 for predicting no change", "least_change_taken_as_resolved": "0.65 eV"}, "hole barrier": {"bar": "missed, with an error in a change of substrate of 0.80 eV, against a bar of 0.40 and 1.71 for predicting no change", "least_change_taken_as_resolved": "0.8 eV"}}, "failed": {"a barrier's change between two metals on one substrate": "an error of 0.44 eV, against a bar of 0.40 and 0.38 for predicting no change", "work of separation": "an error in a change of 1.04 J/m², against a bar of 0.45 and 0.54 for predicting no change"}}, "known_limit": "Against measurements of liquid metals on crystals with a gap, this method's works of separation did worse than predicting no change. They are those of ideal, clean faces, and can be many times the measured ones, above all on diamond, SiC and nitrides.", "warnings": ["HfZrO₄ is a small ordered cell, which stands for a crystal whose mixed atoms are usually disordered. Its gap and band edges may differ from a random one's by a few tenths of an eV.", "Nothing tests how far the two crystals would react in time, or whether this interface could be grown. Other faces, endings or oxygen contents can give very different values."], "caution": "Some of these results are doubtful; see the notes after them.", "substrate": {"formula": "HfZrO4", "space_group": "P-1", "lattice_lengths_A": [5.118, 5.194, 5.295], "face": "(001)", "cells_in_the_ending": 1, "outer_planes_before_relaxing": "O, HfO at 0.8 Å, ZrO at 1.5 Å, O₂ at 2.5 Å (the cut goes through a plane of O₂, and leaves it partly filled, with O)", "on_the_relaxed_bare_face": "each element's outermost atom lies at a depth of 0.0 Å for O, 0.9 Å for Hf and 1.1 Å for Zr", "hse06_gap_eV": 5.37, "r2scan_rvv10_gap_without_spin_orbit_coupling_eV": 4.28, "spin_orbit_coupling_included": true, "bare_ionisation_energy_eV": 8.33, "bare_electron_affinity_eV": 2.96}, "film": {"formula": "TaP", "space_group": "I4_1md", "lattice_lengths_A": [3.318, 3.318, 11.35], "face": "(001)", "cells_in_the_ending": 1, "outer_planes_before_relaxing": "Ta, P at 0.9 Å, Ta at 2.8 Å", "on_the_relaxed_bare_face": "each element's outermost atom lies at a depth of 0.0 Å for P and 0.9 Å for Ta", "note": "The lattice lengths are the unstrained crystal's, and the bare levels the strained film's.", "bare_work_function_eV": 4.44}, "fit": "5 cells of TaP(001) on 2 of HfZrO₄(001), with [120] along [1-10], in 53.2 Å² and 146 atoms; the film is strained by −1.0% and −2.4% in the plane and +1.8% along its normal", "values": {"electron_barrier_eV": 1.63, "hole_barrier_eV": 3.73, "work_of_separation_J_per_m2": 1.4, "shortest_distance_across_A": 1.98, "interface_dipole_eV": -0.16}, "standard_errors": {"electron_barrier_eV": 0.1, "hole_barrier_eV": 0.1, "work_of_separation_J_per_m2": 0.08, "shortest_distance_across_A": 0.03, "interface_dipole_eV": 0.13}, "definitions": {"electron_barrier_eV": "The substrate's conduction edge less the Fermi level.", "hole_barrier_eV": "The Fermi level less the substrate's valence edge.", "work_of_separation_J_per_m2": "The energy to part the interface into two relaxed slabs, with the film still strained.", "shortest_distance_across_A": "The shortest distance between an atom of the substrate and one of the film.", "interface_dipole_eV": "How far joining raises the film's levels against the substrate's, from where a common vacuum level puts them.", "standard_errors": "Rough allowances for tied endings, a field in a slab, charge in r²SCAN's bands or a semimetal's gap on the k-mesh. They aren't statistical, and leave out the method's own error."}, "search": ["the learned potential PET-MAD, with D3's dispersion, relaxed 32 placings of 2 pairs of endings, and has a work of separation of 2.96 J/m² for this one, against its own bare slabs", "HfZrO₄ ends, before relaxing and in one cell of its face, in O, HfO at 0.8 Å, ZrO at 1.5 Å, O₂ at 2.5 Å (the cut goes through a plane of O₂, and leaves it partly filled, with O)", "TaP ends, before relaxing and in one cell of its face, in Ta, P at 0.9 Å, Ta at 2.8 Å", "HfZrO₄'s indices are on its ordered cell's axes, and its (001) is the (001) face of its parent baddeleyite"], "other_endings": ["ranked 0.10 J/m² behind, before the first pair was started again, was the pair with HfZrO₄ ending in O, ZrO at 0.8 Å, HfO at 1.6 Å, O₂ at 2.5 Å (the cut goes through a plane of O₂, and leaves it partly filled, with O)", "only the first pair of endings was started again, so the others' values aren't given", "another pair of endings tied with the first, in that ranking or in the potential's alone"], "bonding": "shortest distance across 1.98 Å (Ta–O, the film's atom first); contacts within 1.17 times their covalent radii and 0.7 Å of both atoms' shortest: Ta–O 11.3 per nm² at 1.98–2.26 Å", "structure": {"cell_A": [[-5.106, 5.194, 0.0], [-5.131, -5.194, 0.0], [0.0, 0.0, 48.0]], "symbols": "O O Hf Zr O O O O Zr Hf O O O O Hf Zr O O O O Zr Hf O O O O Hf Zr O O O O Zr Hf O O O O Hf Zr O O O O Zr Hf O O O O Hf Zr O O O O Zr Hf O O O O Hf Zr O O O O Zr Hf O O O O Hf Zr O O O O Zr Hf O O O O Hf Zr O O O O Zr Hf O O P Ta P Ta P Ta P Ta P Ta P Ta P Ta P Ta P Ta P Ta P Ta P Ta P Ta P Ta P Ta P Ta P Ta P Ta P Ta P Ta P Ta P Ta P Ta P Ta P Ta", "substrate_atoms": 96, "positions_from_the_learned_potential_A": [[-7.01, -1.06, 6.75], [-4.65, 1.61, 7.07], [-3.11, 2.87, 7.67], [-0.74, 0.22, 7.88], [-4.35, 4.18, 8.41], [-2.31, 1.34, 8.81], [-7.09, -1.35, 9.33], [-5.14, -4.22, 9.85], [-8.57, -0.19, 10.24], [-6.32, -2.78, 10.62], [-4.64, 3.55, 10.99], [-2.76, 1.33, 11.57], [-7.43, -1.22, 11.89], [-5.58, -3.42, 12.56], [-3.84, 2.84, 12.84], [-1.63, 0.25, 13.27], [-5.01, 4.36, 13.54], [-3.21, 1.38, 14.25], [-7.83, -1.32, 14.47], [-0.9, 0.89, 15.18], [-9.41, -0.19, 15.46], [-7.2, -2.78, 15.89], [-5.47, -1.71, 16.16], [-3.63, 1.3, 16.87], [-8.27, -1.25, 17.08], [-6.44, -3.44, 17.79], [-4.7, 2.83, 18.06], [-2.49, 0.24, 18.49], [-5.88, -0.85, 18.77], [-4.07, 1.37, 19.48], [-8.69, -1.33, 19.69], [-1.76, 0.88, 20.41], [-5.15, -0.21, 20.68], [-2.93, 2.4, 21.11], [-6.34, -1.72, 21.39], [-4.5, 1.29, 22.14], [-4.03, 3.91, 22.36], [-2.11, 1.6, 22.95], [-5.58, -2.4, 23.27], [-3.35, 0.24, 23.8], [-6.82, -1.01, 24.09], [-4.94, 1.35, 24.72], [-4.42, 3.92, 25.04], [-2.5, 1.07, 25.56], [-6.18, -0.33, 25.98], [-3.91, 2.35, 26.34], [-7.3, -1.83, 26.81], [-4.75, -3.33, 26.87], [-1.89, -1.06, 6.75], [-4.66, -3.58, 7.07], [-3.13, -2.33, 7.67], [-5.86, 0.22, 7.88], [-4.36, -1.02, 8.41], [-7.43, 1.34, 8.81], [-1.97, -1.35, 9.33], [-5.13, 0.97, 9.85], [-3.46, -0.19, 10.24], [-6.31, 2.41, 10.62], [-4.65, -1.65, 10.99], [-7.88, 1.33, 11.57], [-2.31, -1.22, 11.89], [-5.57, 1.77, 12.56], [-3.85, -2.35, 12.84], [-6.75, 0.25, 13.27], [-5.02, -0.84, 13.54], [-8.33, 1.38, 14.25], [-2.71, -1.32, 14.47], [-6.02, 0.89, 15.18], [-4.29, -0.19, 15.46], [-7.19, 2.41, 15.89], [-5.46, 3.48, 16.16], [-8.75, 1.3, 16.87], [-3.15, -1.25, 17.08], [-6.43, 1.76, 17.79], [-4.72, -2.37, 18.06], [-7.61, 0.24, 18.49], [-5.87, 4.34, 18.77], [-4.09, -3.83, 19.48], [-3.58, -1.33, 19.69], [-6.88, 0.88, 20.41], [-5.14, 4.99, 20.68], [-2.95, -2.79, 21.11], [-6.32, 3.47, 21.39], [-4.47, -3.91, 22.03], [-3.99, -1.27, 22.39], [-7.23, 1.67, 22.95], [-5.6, 2.81, 23.33], [-8.46, 0.23, 23.65], [-1.85, -1.26, 24.54], [-4.96, -3.96, 24.44], [-4.46, -1.31, 25.08], [-7.58, 1.06, 25.49], [-0.64, 0.17, 26.02], [-3.06, -2.35, 26.2], [-2.04, -0.82, 27.28], [-4.8, 0.56, 27.28], [-2.37, -2.18, 41.25], [-4.42, -3.22, 40.29], [-3.9, -1.66, 38.36], [-7.99, 1.45, 37.37], [-4.42, -3.21, 35.47], [-2.37, -2.17, 34.49], [-8.0, 1.46, 32.6], [-3.91, -1.64, 31.66], [-2.4, -2.19, 29.79], [-5.5, 4.01, 28.79], [-1.34, 0.93, 41.25], [-3.39, -0.11, 40.29], [-2.87, 1.45, 38.36], [-1.85, -0.62, 37.37], [-3.39, -0.09, 35.47], [-1.34, 0.94, 34.49], [-1.85, -0.62, 32.6], [-2.86, 1.46, 31.65], [-1.36, 0.96, 29.72], [-4.42, -3.23, 28.83], [-4.41, 1.97, 41.25], [-6.46, 0.93, 40.29], [-5.94, 2.49, 38.36], [-4.92, 0.42, 37.37], [-6.45, 0.94, 35.47], [-4.4, 1.98, 34.49], [-4.93, 0.43, 32.61], [-5.94, 2.5, 31.65], [-4.35, 2.04, 29.77], [-7.47, -2.11, 28.83], [-8.51, -0.1, 41.25], [-5.42, 4.05, 40.29], [-4.93, -4.78, 38.36], [-3.89, 3.53, 37.37], [-5.42, 4.06, 35.47], [-8.5, -0.1, 34.49], [-3.89, 3.55, 32.6], [-4.94, -4.78, 31.62], [-8.51, -0.08, 29.68], [-6.37, 1.01, 28.88], [-5.44, -1.14, 41.25], [-7.49, -2.18, 40.29], [-6.97, -0.62, 38.36], [-5.95, -2.7, 37.37], [-7.49, -2.17, 35.47], [-5.44, -1.13, 34.49], [-5.95, -2.69, 32.6], [-6.97, -0.6, 31.63], [-5.41, -1.13, 29.75], [-3.39, -0.09, 28.79]], "relaxed_positions_A": [[-7.01, -1.06, 6.75], [-4.65, 1.61, 7.07], [-3.11, 2.87, 7.67], [-0.74, 0.22, 7.88], [-4.35, 4.18, 8.41], [-2.31, 1.34, 8.81], [-7.09, -1.35, 9.33], [-5.14, -4.22, 9.85], [-8.57, -0.19, 10.24], [-6.32, -2.78, 10.62], [-4.64, 3.55, 10.99], [-2.76, 1.33, 11.57], [-7.43, -1.22, 11.89], [-5.58, -3.42, 12.56], [-3.84, 2.84, 12.84], [-1.63, 0.25, 13.27], [-5.01, 4.36, 13.54], [-3.21, 1.38, 14.25], [-7.83, -1.32, 14.47], [-0.9, 0.89, 15.18], [-9.41, -0.19, 15.46], [-7.2, -2.78, 15.89], [-5.47, -1.71, 16.16], [-3.63, 1.3, 16.87], [-8.27, -1.25, 17.08], [-6.44, -3.44, 17.79], [-4.7, 2.83, 18.06], [-2.49, 0.24, 18.49], [-5.88, -0.85, 18.77], [-4.07, 1.37, 19.48], [-8.69, -1.33, 19.69], [-1.76, 0.88, 20.41], [-5.15, -0.21, 20.68], [-2.93, 2.4, 21.11], [-6.34, -1.72, 21.39], [-4.5, 1.27, 22.12], [-4.03, 3.9, 22.35], [-2.12, 1.61, 22.93], [-5.59, -2.4, 23.29], [-3.35, 0.23, 23.8], [-6.82, -1.01, 24.08], [-4.95, 1.34, 24.7], [-4.42, 3.91, 25.04], [-2.49, 1.07, 25.52], [-6.17, -0.31, 26.0], [-3.89, 2.31, 26.33], [-7.29, -1.84, 26.76], [-4.76, -3.33, 26.85], [-1.89, -1.06, 6.75], [-4.66, -3.58, 7.07], [-3.13, -2.33, 7.67], [-5.86, 0.22, 7.88], [-4.36, -1.02, 8.41], [-7.43, 1.34, 8.81], [-1.97, -1.35, 9.33], [-5.13, 0.97, 9.85], [-3.46, -0.19, 10.24], [-6.31, 2.41, 10.62], [-4.65, -1.65, 10.99], [-7.88, 1.33, 11.57], [-2.31, -1.22, 11.89], [-5.57, 1.77, 12.56], [-3.85, -2.35, 12.84], [-6.75, 0.25, 13.27], [-5.02, -0.84, 13.54], [-8.33, 1.38, 14.25], [-2.71, -1.32, 14.47], [-6.02, 0.89, 15.18], [-4.29, -0.19, 15.46], [-7.19, 2.41, 15.89], [-5.46, 3.48, 16.16], [-8.75, 1.3, 16.87], [-3.15, -1.25, 17.08], [-6.43, 1.76, 17.79], [-4.72, -2.37, 18.06], [-7.61, 0.24, 18.49], [-5.87, 4.34, 18.77], [-4.09, -3.83, 19.48], [-3.58, -1.33, 19.69], [-6.88, 0.88, 20.41], [-5.14, 4.99, 20.68], [-2.95, -2.79, 21.11], [-6.32, 3.47, 21.39], [-4.46, -3.92, 22.01], [-4.0, -1.28, 22.37], [-7.24, 1.68, 22.94], [-5.6, 2.81, 23.35], [-8.45, 0.22, 23.66], [-1.84, -1.25, 24.5], [-4.96, -3.95, 24.42], [-4.45, -1.3, 25.07], [-7.6, 1.06, 25.49], [-0.63, 0.17, 26.01], [-3.04, -2.34, 26.21], [-2.0, -0.77, 27.3], [-4.77, 0.55, 27.29], [-2.34, -2.16, 41.3], [-4.39, -3.2, 40.34], [-3.87, -1.64, 38.4], [-7.96, 1.48, 37.41], [-4.39, -3.19, 35.52], [-2.34, -2.15, 34.54], [-7.97, 1.48, 32.64], [-3.88, -1.63, 31.68], [-2.38, -2.18, 29.8], [-5.5, 4.01, 28.8], [-1.31, 0.96, 41.3], [-3.36, -0.08, 40.34], [-2.84, 1.48, 38.4], [-1.82, -0.6, 37.41], [-3.36, -0.07, 35.52], [-1.31, 0.97, 34.54], [-1.82, -0.59, 32.65], [-2.83, 1.49, 31.66], [-1.32, 1.01, 29.7], [-4.33, -3.24, 28.78], [-4.38, 2.0, 41.3], [-6.43, 0.96, 40.34], [-5.91, 2.52, 38.4], [-4.89, 0.44, 37.41], [-6.42, 0.97, 35.52], [-4.37, 2.01, 34.54], [-4.89, 0.45, 32.65], [-5.9, 2.52, 31.67], [-4.32, 2.05, 29.77], [-7.49, -2.06, 28.77], [-8.48, -0.08, 41.3], [-5.39, 4.07, 40.34], [-4.9, -4.75, 38.4], [-3.86, 3.56, 37.41], [-5.39, 4.08, 35.52], [-8.47, -0.07, 34.54], [-3.85, 3.57, 32.64], [-4.91, -4.75, 31.64], [-8.48, -0.07, 29.73], [-6.34, 1.03, 28.86], [-5.41, -1.12, 41.3], [-7.46, -2.16, 40.34], [-6.94, -0.6, 38.4], [-5.92, -2.68, 37.41], [-7.46, -2.15, 35.52], [-5.41, -1.11, 34.54], [-5.92, -2.67, 32.64], [-6.94, -0.59, 31.65], [-5.4, -1.14, 29.73], [-3.36, -0.08, 28.78]], "largest_force_eV_per_A": 0.047}, "notes_on_the_results": {"warnings": ["HfZrO₄'s bare levels, and so the dipole, are those of its partly filled plane, and may be far from a real surface's. So may the line-up, where the crystals hardly bond.", "TaP has few states at its Fermi level, which its faces, strain or doping can therefore move, and it's calculated without spin–orbit coupling.", "Alone, the slab of TaP has rearranged, moving an atom of Ta by 2.0 Å. Its bare levels are that slab's, and the work is measured against it.", "The new slab is one more start, and not a search of the face's reconstructions, and the second joined cell is one more placing. A lower joined cell would have a higher work, and could have another line-up and dipole. The comparison with measurements had each search's own bare slabs and joined cell, so it doesn't test a work that is found this way.", "The pairs of endings were ranked before this one was started again, and another could come first if it were too. The standard errors don't allow for that."]}, "run_times": ["structure search with the learned potential PET-MAD and D3 (146 atoms): 226 s on 16 vCPUs (AMD EPYC).", "r²SCAN+rVV10 potentials and edges of a bulk crystal in our DFT code (12 atoms): 6 s on 16 vCPUs (AMD EPYC).", "HSE06 band edges of a bulk crystal in our DFT code (12 atoms): 9 s on 16 vCPUs (AMD EPYC).", "r²SCAN+rVV10 relaxation of a slab in our DFT code, 5 runs (50 to 146 atoms): 48 to 507 s each on 16 vCPUs (AMD EPYC, Intel Xeon).", "r²SCAN+rVV10 single point of a slab in our DFT code, 4 runs (96 to 146 atoms): 150 to 945 s each on 60 vCPUs (Intel Xeon).", "r²SCAN+rVV10 single point of a slab in our DFT code (50 atoms): 124 s on 16 vCPUs (Intel Xeon).", "r²SCAN+rVV10 single point of a slab in our DFT code, 2 runs (146 atoms): 387 to 780 s each on 60 vCPUs (AMD EPYC).", "r²SCAN+rVV10 single point of a slab in our DFT code (96 atoms): 162 s on 32 vCPUs (Intel Xeon).", "r²SCAN+rVV10 single point of a slab in our DFT code, 2 runs (50 atoms): 117 to 278 s each on 16 vCPUs (AMD EPYC, Intel Xeon).", "potentials and band edges of a bulk crystal in our DFT code, in r²SCAN+rVV10 (12 atoms): 8 s on 16 vCPUs (Intel Xeon).", "r²SCAN+rVV10 relaxation of a slab in our DFT code (50 atoms): 280 s on 8 vCPUs (Intel Xeon).", "search of a film's placings with the learned potential PET-MAD and D3 (146 atoms): 68 s on 16 vCPUs (Intel Xeon).", "r²SCAN+rVV10 relaxation of a slab in our DFT code (146 atoms): 602 s on 16 vCPUs (AMD EPYC).", "HSE06 band edges of HfZrO₄, at listed points and over the zone, in our DFT code (12 atoms): 13 s on 16 vCPUs (AMD EPYC)."]}